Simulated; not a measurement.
{"property": "nucleation of a metal on a surface: a small cluster, flat against heaped", "metal": "Ir", "atoms": 2, "substrate": "Rh(111)", "series": ["Ir clusters on Rh(111), by the number of atoms", "Clusters of 2 atoms on Rh(111), by the metal", "Clusters of 2 Ir atoms, by the substrate"], "slab": "The slab was cut from the bulk crystal, and its lowest 32 atoms are held. Its cell has 64 atoms.", "method": "Plane-wave PAW DFT, with a dipole correction, a 3×3 k-mesh and 0.15 eV of Gaussian smearing, from which the energies are extrapolated to none. PBEsol (cutoff 420 eV) chose the structures. r²SCAN+rVV10 (570 eV) and RPBE (420 eV) relaxed those again wherever they give a value, with no wider search. Each of these has its own lattice constant. In the DFT code each final energy had a search for lower electronic states with collinear spins, which doesn't try every magnetic order. There is no spin–orbit, zero-point or thermal term, and no vibrations were calculated. The free atom is in each method's lowest state, which needn't be the real atom's.", "search": "The learned potentials PET-MAD-S v1.6.0 and PET-OMat-S v1.0.0 (with D3) relaxed 200 random, grown and altered starts, and any that split or came within 4.3 Å of its periodic image was dropped. PBEsol at 420 eV on a 2×2 k-mesh shifted off Γ began to relax 8 of their low structures, and went on with 3, of which 3 had the full settings. A potential also chose some of the relaxations' steps, but every structure here ends on DFT's own forces (at most 0.06 eV/Å, or 0.08 in the other relaxed methods).", "definitions": "A cluster is heaped if an atom sits on top of others, or stands over 1.2 Å above one and clearly further from the slab, so an upright one counts. Any other is called flat, and can be tilted, puckered or even three-dimensional. Either may be a saddle. One under which a bond of the slab has parted counts apart, as reacted. Reactions, alloying and defects weren't searched for. But for their difference, the energies are of the lower of flat and heaped, and a positive binding is a gain.", "known_errors": "This method missed our own marks against measurements. In r²SCAN+rVV10, dimers' binding on metals had a median error of 47% (0.09 eV; always guessing the measured median gives 34%), too strong in 6 of 14, with the right sign in 10 of 11 changes over 0.1 eV. Lone atoms' binding, nearly all on metals, had a median error of 26% (0.53 eV; always guessing the measured median gives 15%), too strong in 21 of 26, with the right sign in 48 of 62 changes over 0.1 eV. Whether the flat cluster of six is the lower gave the observed wetting in 50 of 59 pairs, and wrongly said 'wets' in 9 and 'does not wet' in 0, while guessing that metals alone are wetted gets 50. No nitride, silica or passivated face was among these. A search of twice the effort from another seed, on 25 random pairs of this sort, ended over 0.1 eV lower for 8 of 129 structures and as much higher for 1 (by at most 1.2 eV, or 11% of that one's binding against free atoms). It found 6 forms that the first hadn't, and missed 3. With a denser mesh (and a metal one layer thicker) or a wider sheet, the binding per atom of 12 clusters of four against free atoms moved by at most 0.09 eV (2%). Heaped less flat moved by at most 0.11 eV (10% of its mean size), but for one case whose new search missed the lowest heap, by 2.0 eV.", "doubts": ["Some of these results are doubtful; see the notes after them."], "energies_eV": {"heaped less flat, for the whole cluster (positive if flat is lower)": {"PBEsol": 2.2, "r²SCAN+rVV10": 2.1, "RPBE": 1.57}, "binding per atom, against lone adatoms": {"PBEsol": 0.54, "r²SCAN+rVV10": 0.44, "RPBE": 0.43}, "binding of the last atom, against a lone adatom": {"PBEsol": 1.08, "r²SCAN+rVV10": 0.89, "RPBE": 0.86}, "energy per atom over the bulk metal": {"PBEsol": 1.98, "r²SCAN+rVV10": 1.97, "RPBE": 1.65}, "binding per atom, against free atoms": {"PBEsol": 6.4, "r²SCAN+rVV10": 5.6, "RPBE": 4.87}}, "agreement_on_the_sign": {"heaped less flat, for the whole cluster (positive if flat is lower)": "all 3 methods agree", "binding per atom, against lone adatoms": "all 3 methods agree"}, "structures_in_PBEsol": {"surface_cell_ang": [[10.69, 0.0], [5.35, 9.26]], "flat": {"shape": "a line", "raised_atoms": 0, "distances_between_neighbours_ang": [2.39], "each_atom's_nearest_in_the_slab_ang": ["Rh 2.42, Rh 2.49, Rh 2.56", "Rh 2.42, Rh 2.49, Rh 2.56"], "heights_over_the_clean_slab's_highest_atom_but_H_ang": [1.93, 1.93], "largest_move_of_a_slab_atom_but_H_ang": 0.12, "bader_charge_e": -0.16, "atoms'_Hirshfeld_moments_muB": [0.0, 0.0], "moment_of_the_cell_muB": 0.0, "work_function_eV": 4.94, "binding_within_the_cluster_lifted_off_and_frozen_eV": 4.89, "binding_of_that_frozen_cluster_to_the_slab_eV": 7.9, "distance_to_its_periodic_image_ang": 8.3, "atoms_from_its_middle_ang": ["Ir -0.60 1.04 0.00", "Ir 0.60 -1.04 0.00"], "nearest_slab_atoms_ang": ["Rh 1.99 -0.42 -1.88", "Rh 0.63 1.93 -1.88", "Rh -0.87 -0.50 -1.94", "Rh -2.16 1.89 -1.84", "Rh 0.55 -2.81 -1.84"]}, "heaped": {"shape": "a line", "raised_atoms": 1, "distances_between_neighbours_ang": [2.18], "each_atom's_nearest_in_the_slab_ang": ["Rh 2.42, Rh 2.42, Rh 2.42", "Rh 4.28"], "heights_over_the_clean_slab's_highest_atom_but_H_ang": [1.81, 3.99], "largest_move_of_a_slab_atom_but_H_ang": 0.12, "bader_charge_e": -0.08, "atoms'_Hirshfeld_moments_muB": [0.1, 0.4], "moment_of_the_cell_muB": 0.4, "work_function_eV": 5.16, "binding_within_the_cluster_lifted_off_and_frozen_eV": 5.38, "binding_of_that_frozen_cluster_to_the_slab_eV": 5.21, "distance_to_its_periodic_image_ang": 10.7, "atoms_from_its_middle_ang": ["Ir 0.01 0.00 -1.09", "Ir -0.01 0.00 1.09"], "nearest_slab_atoms_ang": ["Rh 1.44 0.83 -2.86", "Rh 0.00 -1.65 -2.86", "Rh -1.43 0.83 -2.86"]}}, "lone_adatom": {"binding_against_the_free_atom_eV": {"PBEsol": 5.85, "r²SCAN+rVV10": 5.16, "RPBE": 4.45}, "in_PBEsol": {"each_atom's_nearest_in_the_slab_ang": ["Rh 2.41, Rh 2.41, Rh 2.41"], "heights_over_the_clean_slab's_highest_atom_but_H_ang": [1.8], "largest_move_of_a_slab_atom_but_H_ang": 0.14, "bader_charge_e": -0.11, "atoms'_Hirshfeld_moments_muB": [0.0], "moment_of_the_cell_muB": 0.0, "work_function_eV": 4.94}}, "free_atom's_unpaired_electrons": {"PBEsol": 3.0, "r²SCAN+rVV10": 3.0, "RPBE": 3.0}, "bulk_metal_cohesive_energy_eV": {"PBEsol": 8.38, "r²SCAN+rVV10": 7.58, "RPBE": 6.53}, "clean_slab_in_PBEsol": {"work_function_eV": 5.29}, "notes_on_the_results": {"doubts": ["The clean slab is magnetic in r²SCAN+rVV10, which may be an artefact, and the energies there include whatever of that magnetism the metal quenches."]}, "run_times": ["search for a cluster's structures on the learned potential PET-MAD-S v1.6.0, 2 runs (65 to 66 atoms): 125 to 140 s each on 8 vCPUs (AMD EPYC, Intel Xeon).", "search for a cluster's structures on the learned potential PET-OMat-S v1.0.0, 2 runs (65 to 66 atoms): 43 to 103 s each on 8 vCPUs (AMD EPYC, Intel Xeon).", "PBEsol points of a first look at a cluster (first steps chosen on PET-MAD-S v1.6.0, corrected to them), in the DFT code, 7 runs (65 to 66 atoms): 109 to 291 s each on 8 vCPUs (AMD EPYC, Intel Xeon).", "PBEsol points of a first look at a cluster (first steps chosen on PET-OMat-S v1.0.0, corrected to them), in the DFT code, 5 runs (65 to 66 atoms): 142 to 444 s each on 8 vCPUs (AMD EPYC, Intel Xeon).", "PBEsol points that relax a cluster, with the search for lower states (first steps chosen on PET-MAD-S v1.6.0, corrected to them), in the DFT code, 4 runs (65 to 66 atoms): 352 to 781 s each on 16 vCPUs (AMD EPYC, Intel Xeon).", "PBEsol points that relax a cluster, with the search for lower states (first steps chosen on PET-OMat-S v1.0.0, corrected to them), in the DFT code (66 atoms): 282 s on 16 vCPUs (AMD EPYC).", "r²SCAN+rVV10 points that relax a cluster, with the search for lower states (first steps chosen on PET-MAD-S v1.6.0, corrected to them), in the DFT code, 3 runs (65 to 66 atoms): 711 to 3,578 s each on 16 vCPUs (AMD EPYC, Intel Xeon).", "RPBE points that relax a cluster, with the search for lower states (first steps chosen on PET-MAD-S v1.6.0, corrected to them), in the DFT code, 3 runs (65 to 66 atoms): 300 to 810 s each on 16 vCPUs (AMD EPYC, Intel Xeon).", "PBEsol single points of a cluster lifted off its slab, with the search for lower states, in the DFT code, 2 runs (2 atoms): 19 s each on 8 vCPUs (AMD EPYC).", "r²SCAN+rVV10 relaxation of a bulk metal in the DFT code, 2 runs (1 atoms): 9 to 12 s each on 8 vCPUs (AMD EPYC).", "r²SCAN+rVV10 relaxation of a clean slab (64 atoms): 2,355 s on 16 vCPUs (Intel Xeon).", "PBEsol relaxation of a bulk metal in the DFT code, 2 runs (1 atoms): 8 s each on 8 vCPUs (AMD EPYC).", "PBEsol relaxation of a clean slab, 2 runs (64 atoms): 54 to 600 s each on 16 vCPUs (AMD EPYC, Intel Xeon).", "test of whether clusters break a slab's bonds, on the learned potential PET-MAD-S v1.6.0 (68 atoms): 58 s on 4 vCPUs (Intel Xeon).", "test of whether clusters break a slab's bonds, on the learned potential PET-OMat-S v1.0.0 (68 atoms): 36 s on 4 vCPUs (Intel Xeon).", "RPBE relaxation of a bulk metal in the DFT code, 2 runs (1 atoms): 8 to 9 s each on 8 vCPUs (AMD EPYC).", "RPBE relaxation of a clean slab, 2 runs (64 atoms): 99 to 563 s each on 16 vCPUs (Intel Xeon).", "PBEsol single point of a clean slab, with the search for lower states, in the DFT code (64 atoms): 215 s on 16 vCPUs (AMD EPYC).", "PBEsol states of a free atom in the DFT code (1 atoms): 30 s on 8 vCPUs (AMD EPYC).", "r²SCAN+rVV10 single point of a clean slab, with the search for lower states, in the DFT code (64 atoms): 615 s on 16 vCPUs (Intel Xeon).", "r²SCAN+rVV10 states of a free atom in the DFT code (1 atoms): 242 s on 8 vCPUs (AMD EPYC).", "RPBE single point of a clean slab, with the search for lower states, in the DFT code (64 atoms): 934 s on 16 vCPUs (Intel Xeon).", "RPBE states of a free atom in the DFT code (1 atoms): 49 s on 8 vCPUs (AMD EPYC)."]}